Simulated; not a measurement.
{"series": "Thermal ALD on W(110) with CH3CH2I and then H2", "what_changes": "the metal's precursor", "about": "These values are gathered from the members' own records, and the series may have further members that aren't given here. A pair of members is compared in the methods that have both. The methods disagree on it if two put it in opposite orders, each by more than any stated margin, and it's otherwise too close to tell if one is within that margin. Signs are counted likewise. A percentage is null where the mean size is within the margin. Agreement between methods doesn't show that they're right.", "quantities": [{"quantity": "the lowest temperature at which the film grows, limited or not, in K", "methods_and_checks": ["Our own mean-field simulations of thermal ALD on one face of the film, every 25 °C from 50 to 650 °C, with rate constants from plane-wave DFT: rev-vdW-DF2's structures and vibrations, and each functional's single points. Doses are 10 Pa of the precursor for 2 s and 100 Pa of each co-reactant for 10 s. optB88-vdW is close kin to rev-vdW-DF2, and RPBE has no dispersion, which can give a molecule a false barrier to landing. The model has only the film's own surface and buries free carbon only where a quantity says so, so it can miss the decomposition that ends a real window. It assumes that by-products never return, so that an uphill cycle can run, that a dose of Si or B limits itself, and that just one layer of a compound film can react in a cycle, and mixes freely. It also assumes that H and a co-reactant's own species don't crowd the precursor's, though in DFT's layers they do. Many windows rest on that, so a note gives rev-vdW-DF2's value with shared crowding where it differs. Each cycle has its own list of steps, whose choice can change a carbon-bearing precursor's growth hundreds of times, and decide whether there is any. A full layer can jam, since a step's products need their whole size in it, which can give a false lack of growth. Growth can be very sensitive to those sizes: making one residue 7% smaller cut one cycle's a hundredfold, and giving fragments that differ only in H their own sizes, in place of one, moved some onsets by over 200 K, in several functionals alike. Growth counts as the film's where it's near its composition, the precursor doesn't go on depositing with its residues, and no one foreign solid stays favoured, with over one atom a nm² of its foreign elements on the face, through all the doses (in unlimited growth, the precursor's) of the last cycle, or of most of the last ones where they swing. One usually is after some dose, so a real film may be impure. Growth doesn't count as self-limited where a longer dose of the precursor, or of a co-reactant with Al or Zn, was found to raise the deposit steeply, to several layers. All four functionals put every checked deposition from a halide, a carbonyl or RuO4 too far uphill, by about half of its enthalpy's mean size, so a lack of growth, or etching, may be false even where they agree. This model missed our pass mark against published processes (70% of each outcome right, and temperatures within 50 K, better than guessing their median and 75% in order). So did an earlier version, whose cases guided its changes. It ran at its own doses, on flat faces, and is fitted to no case, but wasn't built blind to any. Growth counted, self-limited or not, at any temperature that the paper tried, unless one foreign solid stayed favoured. The figures are rev-vdW-DF2's. Its new cases are too few for a pass. Of 6 processes that grew the metal, it grew it in 3, but all of those are just old cases with one more dose. In 6 that grew an oxide or a nitride, it grew no metal, but nothing else either. For 7 precursors, its temperatures of decomposition were a mean 219 K from the published ones (42% of the absolute temperature; +162 K with its sign), or 120 K (23%; +40 K) if their carbon can become graphite, against 85 K for guessing their median. Many of the published ones are only upper bounds, and one is disputed. On the old cases, which are no test of the changes, it grew the metal in 19 of the 24 that did (RPBE in 4, and rev-vdW-DF2 in 2 if every adsorbate crowds every other), and wrongly in 3 of the 11 that didn't. It was off by 78 K (16%; +58 K) in 18 lowest reported temperatures of growth, against 47 K for guessing, and by 267 K (50%; +255 K) in 8 of decomposition, or 126 K (24%; +37 K) with graphite, against 86 K. Temperatures outside 50 to 650 °C count as those ends, and without graphite 9 of the 15 precursors didn't decompose below 650 °C. Most of the processes that grew the metal burn the ligands of Ru, Rh or Ir, and none confirms the model's growth from a chloride, or of a silicide or an aluminide. The model also missed our pass mark on published processes for Co, Cu, Ni, Pt, W and four nitrides, with no silicide or aluminide among them. They were listed beforehand, but the model was then changed after runs on closely related cycles, and a few weren't calculated. In rev-vdW-DF2 it grew the metal in 13 of 15 that did (7 if every adsorbate crowds every other, and 4 in RPBE), though two of those were only a Cu precursor's own decomposition. The count stayed at 13 until more of nitrogen's steps were added, which made it 14, but that came after these results had been seen, so the gain is no test. It grew the metal in just 2 of 12 more that had been set aside as poorer tests. It grew a conducting nitride in 2 of 10 that did, and only from 450 °C. Of 28 that gave an oxide, another nitride or nothing, it wrongly grew the conductor in 11 (4 with that crowding), and nothing in 14. With O₂ or O₃ as the only co-reactant, all 12 processes of Co, Cu, Ni and W really gave oxides, but it gave the metal in 7. It was off by a mean 122 K (23% of the absolute temperature; +89 K with its sign) in 11 lowest reported temperatures of growth, most of all on the nitrides, against 79 K for guessing their median. In 11 temperatures of decomposition, many only bounds and none on Cu or Ni, it was off by 264 K (51%; +264 K), or 135 K (26%; +84 K) with graphite, against 66 K. Those figures count as 650 °C the 2 that didn't grow below that, and the 7 that didn't decompose (1 with graphite)."], "members": [{"member": "W((CH3)3CN)2(N(CH3)2)2", "note": "None up to 923 K in rev-vdW-DF2, r²SCAN+rVV10, optB88-vdW and RPBE. The precursor's carbon has no sink in the model's main runs, so any that stays shuts the face, and limits the growth by assumption. A lack of deposition by the precursor alone, or a window's upper end, is therefore no sign that it's stable. In the other limit, if its carbon can also become graphite with no barrier, which may be too easy, the precursor alone first goes on depositing at 450 °C in rev-vdW-DF2. Only bare C atoms and chains become graphite, so any other fragments can jam the face, and delay that by over 100 K."}, {"member": "W(C6H6)2", "note": "None up to 923 K in rev-vdW-DF2, r²SCAN+rVV10, optB88-vdW and RPBE. The precursor's carbon has no sink in the model's main runs, so any that stays shuts the face, and limits the growth by assumption. A lack of deposition by the precursor alone, or a window's upper end, is therefore no sign that it's stable. In the other limit, if its carbon can also become graphite with no barrier, which may be too easy, the precursor alone first goes on depositing at 200 °C in rev-vdW-DF2. Only bare C atoms and chains become graphite, so any other fragments can jam the face, and delay that by over 100 K. "}, {"member": "W(CH3)6", "note": "None up to 923 K in rev-vdW-DF2, r²SCAN+rVV10, optB88-vdW and RPBE. The precursor's carbon has no sink in the model's main runs, so any that stays shuts the face, and limits the growth by assumption. A lack of deposition by the precursor alone, or a window's upper end, is therefore no sign that it's stable. In the other limit, if its carbon can also become graphite with no barrier, which may be too easy, the precursor alone first goes on depositing at 100 °C in rev-vdW-DF2. Only bare C atoms and chains become graphite, so any other fragments can jam the face, and delay that by over 100 K."}, {"member": "W(CO)6", "note": "None up to 923 K in rev-vdW-DF2, r²SCAN+rVV10, optB88-vdW and RPBE. The precursor's carbon has no sink in the model's main runs, so any that stays shuts the face, and limits the growth by assumption. A lack of deposition by the precursor alone, or a window's upper end, is therefore no sign that it's stable. In the other limit, if its carbon can also become graphite with no barrier, which may be too easy, the precursor alone still stops up to 650 °C in rev-vdW-DF2. Other residues, or fragments that don't reach bare C, can still shut the face, so that is no sign of stability either."}, {"member": "WBr5", "note": "None up to 923 K in rev-vdW-DF2, r²SCAN+rVV10, optB88-vdW and RPBE. With shared crowding, 698 K. Its outcome depends on steps whose tops weren't found. WBr4 (which is assumed to be as volatile as WCl4) leaves as fast as its vapour pressure in the model allows at 150 °C in rev-vdW-DF2; 200 °C in optB88-vdW. That rate is an upper bound, and the pressure can be several powers of ten off, so any etching, onset or end of growth there is unsure. Up to 400 °C the film is etched as WBr4 (which is assumed to be as volatile as WCl4) in only some functionals (375 to 400 °C in RPBE), so that may be their error."}, {"member": "WCl5", "note": "None up to 923 K in rev-vdW-DF2, r²SCAN+rVV10, optB88-vdW and RPBE. With shared crowding, 673 K. The cycles already deposit from 648 K in rev-vdW-DF2 (solid WC), 698 K in r²SCAN+rVV10 (solid WC) and 648 K in optB88-vdW (solid WC), and only the favouring of that solid keeps this from counting. How much of it would form wasn't calculated. Its outcome depends on steps whose tops weren't found. WCl4 leaves as fast as its vapour pressure in the model allows at 125 °C in rev-vdW-DF2; 75 °C in r²SCAN+rVV10; 150 °C in optB88-vdW. That rate is an upper bound, and the pressure can be several powers of ten off, so any etching, onset or end of growth there is unsure. Up to 400 °C the film is etched as WCl4 in only some functionals (375 to 400 °C in RPBE), so that may be their error."}, {"member": "WCl6", "note": "None up to 923 K in rev-vdW-DF2, r²SCAN+rVV10 and optB88-vdW. With shared crowding, 673 K. The cycles already deposit from 648 K in rev-vdW-DF2 (solid WC), 698 K in r²SCAN+rVV10 (solid WC) and 648 K in optB88-vdW (solid WC), and only the favouring of that solid keeps this from counting. How much of it would form wasn't calculated. WCl5 leaves as fast as its vapour pressure in the model allows at 50 °C in optB88-vdW. That rate is an upper bound, and the pressure can be several powers of ten off, so any etching, onset or end of growth there is unsure. Up to 400 °C the film is etched as WCl5 in only some functionals (400 °C in RPBE), so that may be their error. Up to 400 °C the film is etched as WCl4 in only some functionals (375 °C in RPBE), so that may be their error.", "RPBE": 573.0}, {"member": "WF6", "note": "None up to 923 K in rev-vdW-DF2, r²SCAN+rVV10, optB88-vdW and RPBE."}, {"member": "WH2Cp2", "note": "None up to 923 K in rev-vdW-DF2, r²SCAN+rVV10, optB88-vdW and RPBE. The cycles already deposit from 823 K in RPBE (solid WC), and only the favouring of that solid keeps this from counting. How much of it would form wasn't calculated. As the precursor lands, a ligand already lets go of much of its hold on the metal, so its binding includes that, and its first barriers aren't those of the whole molecule. Whether a search finds such a form is partly chance, and can make similar precursors' binding differ by over 2 eV. The precursor's carbon has no sink in the model's main runs, so any that stays shuts the face, and limits the growth by assumption. A lack of deposition by the precursor alone, or a window's upper end, is therefore no sign that it's stable. In the other limit, if its carbon can also become graphite with no barrier, which may be too easy, the precursor alone first goes on depositing at 150 °C in rev-vdW-DF2. Only bare C atoms and chains become graphite, so any other fragments can jam the face, and delay that by over 100 K."}, {"member": "WO2Cl2", "note": "None up to 923 K in r²SCAN+rVV10. With shared crowding, none. The cycles already deposit from 823 K in rev-vdW-DF2 (solid WC), 923 K in r²SCAN+rVV10 (solid WC) and 823 K in optB88-vdW (solid WC), and only the favouring of that solid keeps this from counting. How much of it would form wasn't calculated. In rev-vdW-DF2 WO2Cl2's dose is over 10,000 times its vapour pressure at 50 °C, so it would probably just condense there. The model doesn't let it, so any growth there may be false. At 650 °C in RPBE the cycles don't settle, but swing, and their mean is given. Such swings need the model's uniform layer, and may not be real. Near or below the simulated amounts of O*, DFT's layers rebuild the face or react, so their saturation is unsure, and a real face may go on reacting.", "rev-vdW-DF2": 873.0, "optB88-vdW": 873.0, "RPBE": 923.0}, {"member": "WOCl4", "note": "None up to 923 K in rev-vdW-DF2 and r²SCAN+rVV10. With shared crowding, 648 K. The cycles already deposit from 648 K in rev-vdW-DF2 (solid WC) and 648 K in optB88-vdW (solid WC), and only the favouring of that solid keeps this from counting. How much of it would form wasn't calculated. WCl4 leaves as fast as its vapour pressure in the model allows at 75 °C in r²SCAN+rVV10. That rate is an upper bound, and the pressure can be several powers of ten off, so any etching, onset or end of growth there is unsure. Up to 400 °C the film is etched as WOCl3 in only some functionals (400 °C in RPBE), so that may be their error. Up to 400 °C the film is etched as WCl4 in only some functionals (375 °C in RPBE), so that may be their error.", "optB88-vdW": 698.0, "RPBE": 623.0}, {"member": "WOF4", "note": "None up to 923 K in r²SCAN+rVV10 and RPBE. With shared crowding, 823 K. The cycles already deposit from 898 K in rev-vdW-DF2 (solid WC), 823 K in r²SCAN+rVV10 (solid WC) and 873 K in optB88-vdW (solid WC), and only the favouring of that solid keeps this from counting. How much of it would form wasn't calculated. WO2F2 leaves as fast as its vapour pressure in the model allows at 200 to 250 °C in r²SCAN+rVV10; 175 to 200 °C in optB88-vdW. That rate is an upper bound, and the pressure can be several powers of ten off, so any etching, onset or end of growth there is unsure. Near or below the simulated amounts of O*, DFT's layers rebuild the face or react, so their saturation is unsure, and a real face may go on reacting.", "rev-vdW-DF2": 923.0, "optB88-vdW": 898.0}], "agreement": {"margin": 25.0, "all methods but RPBE": {"on_each_member's_sign": {"agree": 2, "disagree": 0}, "on_each_pair's_order": {"agree": 0, "disagree": 0, "too_close_to_tell": 1}}, "all methods": {"on_each_member's_sign": {"agree": 3, "disagree": 0}, "on_each_pair's_order": {"agree": 1, "disagree": 0, "too_close_to_tell": 1}}, "rev-vdW-DF2 against optB88-vdW": {"on_each_member's_sign": {"agree": 2, "disagree": 0}, "on_each_pair's_order": {"agree": 0, "disagree": 0, "too_close_to_tell": 1}, "mean_difference": 12.5, "mean_absolute_difference_as_percent_of_the_mean_size": 1.4, "mean_absolute_difference_in_changes_between_members_as_percent_of_their_mean_size": null}, "RPBE against optB88-vdW": {"on_each_member's_sign": {"agree": 2, "disagree": 0}, "on_each_pair's_order": {"agree": 1, "disagree": 0}, "mean_difference": -12.5, "mean_absolute_difference_as_percent_of_the_mean_size": 8.0, "mean_absolute_difference_in_changes_between_members_as_percent_of_their_mean_size": 71.4}}}, {"quantity": "the lowest temperature at which one dose of the precursor by itself leaves a C atom a nm² in broken ligands, in K", "methods_and_checks": ["Our own mean-field simulations of thermal ALD on one face of the film, every 25 °C from 50 to 650 °C, with rate constants from plane-wave DFT: rev-vdW-DF2's structures and vibrations, and each functional's single points. Doses are 10 Pa of the precursor for 2 s and 100 Pa of each co-reactant for 10 s. optB88-vdW is close kin to rev-vdW-DF2, and RPBE has no dispersion, which can give a molecule a false barrier to landing. The model has only the film's own surface and buries free carbon only where a quantity says so, so it can miss the decomposition that ends a real window. It assumes that by-products never return, so that an uphill cycle can run, that a dose of Si or B limits itself, and that just one layer of a compound film can react in a cycle, and mixes freely. It also assumes that H and a co-reactant's own species don't crowd the precursor's, though in DFT's layers they do. Many windows rest on that, so a note gives rev-vdW-DF2's value with shared crowding where it differs. Each cycle has its own list of steps, whose choice can change a carbon-bearing precursor's growth hundreds of times, and decide whether there is any. A full layer can jam, since a step's products need their whole size in it, which can give a false lack of growth. Growth can be very sensitive to those sizes: making one residue 7% smaller cut one cycle's a hundredfold, and giving fragments that differ only in H their own sizes, in place of one, moved some onsets by over 200 K, in several functionals alike. Growth counts as the film's where it's near its composition, the precursor doesn't go on depositing with its residues, and no one foreign solid stays favoured, with over one atom a nm² of its foreign elements on the face, through all the doses (in unlimited growth, the precursor's) of the last cycle, or of most of the last ones where they swing. One usually is after some dose, so a real film may be impure. Growth doesn't count as self-limited where a longer dose of the precursor, or of a co-reactant with Al or Zn, was found to raise the deposit steeply, to several layers. All four functionals put every checked deposition from a halide, a carbonyl or RuO4 too far uphill, by about half of its enthalpy's mean size, so a lack of growth, or etching, may be false even where they agree. This model missed our pass mark against published processes (70% of each outcome right, and temperatures within 50 K, better than guessing their median and 75% in order). So did an earlier version, whose cases guided its changes. It ran at its own doses, on flat faces, and is fitted to no case, but wasn't built blind to any. Growth counted, self-limited or not, at any temperature that the paper tried, unless one foreign solid stayed favoured. The figures are rev-vdW-DF2's. Its new cases are too few for a pass. Of 6 processes that grew the metal, it grew it in 3, but all of those are just old cases with one more dose. In 6 that grew an oxide or a nitride, it grew no metal, but nothing else either. For 7 precursors, its temperatures of decomposition were a mean 219 K from the published ones (42% of the absolute temperature; +162 K with its sign), or 120 K (23%; +40 K) if their carbon can become graphite, against 85 K for guessing their median. Many of the published ones are only upper bounds, and one is disputed. On the old cases, which are no test of the changes, it grew the metal in 19 of the 24 that did (RPBE in 4, and rev-vdW-DF2 in 2 if every adsorbate crowds every other), and wrongly in 3 of the 11 that didn't. It was off by 78 K (16%; +58 K) in 18 lowest reported temperatures of growth, against 47 K for guessing, and by 267 K (50%; +255 K) in 8 of decomposition, or 126 K (24%; +37 K) with graphite, against 86 K. Temperatures outside 50 to 650 °C count as those ends, and without graphite 9 of the 15 precursors didn't decompose below 650 °C. Most of the processes that grew the metal burn the ligands of Ru, Rh or Ir, and none confirms the model's growth from a chloride, or of a silicide or an aluminide. The model also missed our pass mark on published processes for Co, Cu, Ni, Pt, W and four nitrides, with no silicide or aluminide among them. They were listed beforehand, but the model was then changed after runs on closely related cycles, and a few weren't calculated. In rev-vdW-DF2 it grew the metal in 13 of 15 that did (7 if every adsorbate crowds every other, and 4 in RPBE), though two of those were only a Cu precursor's own decomposition. The count stayed at 13 until more of nitrogen's steps were added, which made it 14, but that came after these results had been seen, so the gain is no test. It grew the metal in just 2 of 12 more that had been set aside as poorer tests. It grew a conducting nitride in 2 of 10 that did, and only from 450 °C. Of 28 that gave an oxide, another nitride or nothing, it wrongly grew the conductor in 11 (4 with that crowding), and nothing in 14. With O₂ or O₃ as the only co-reactant, all 12 processes of Co, Cu, Ni and W really gave oxides, but it gave the metal in 7. It was off by a mean 122 K (23% of the absolute temperature; +89 K with its sign) in 11 lowest reported temperatures of growth, most of all on the nitrides, against 79 K for guessing their median. In 11 temperatures of decomposition, many only bounds and none on Cu or Ni, it was off by 264 K (51%; +264 K), or 135 K (26%; +84 K) with graphite, against 66 K. Those figures count as 650 °C the 2 that didn't grow below that, and the 7 that didn't decompose (1 with graphite)."], "members": [{"member": "W((CH3)3CN)2(N(CH3)2)2", "note": "Perhaps lower in rev-vdW-DF2, r²SCAN+rVV10, optB88-vdW and RPBE. The precursor's carbon has no sink in the model's main runs, so any that stays shuts the face, and limits the growth by assumption. A lack of deposition by the precursor alone, or a window's upper end, is therefore no sign that it's stable. In the other limit, if its carbon can also become graphite with no barrier, which may be too easy, the precursor alone first goes on depositing at 450 °C in rev-vdW-DF2. Only bare C atoms and chains become graphite, so any other fragments can jam the face, and delay that by over 100 K.", "rev-vdW-DF2": 323.0, "r²SCAN+rVV10": 323.0, "optB88-vdW": 323.0, "RPBE": 323.0}, {"member": "W(C6H6)2", "note": "None up to 923 K in RPBE. Perhaps lower in rev-vdW-DF2, r²SCAN+rVV10 and optB88-vdW. The precursor's carbon has no sink in the model's main runs, so any that stays shuts the face, and limits the growth by assumption. A lack of deposition by the precursor alone, or a window's upper end, is therefore no sign that it's stable. In the other limit, if its carbon can also become graphite with no barrier, which may be too easy, the precursor alone first goes on depositing at 200 °C in rev-vdW-DF2. Only bare C atoms and chains become graphite, so any other fragments can jam the face, and delay that by over 100 K.", "rev-vdW-DF2": 323.0, "r²SCAN+rVV10": 323.0, "optB88-vdW": 323.0}, {"member": "W(CH3)6", "note": "None up to 923 K in RPBE. Perhaps lower in rev-vdW-DF2, r²SCAN+rVV10 and optB88-vdW. The precursor's carbon has no sink in the model's main runs, so any that stays shuts the face, and limits the growth by assumption. A lack of deposition by the precursor alone, or a window's upper end, is therefore no sign that it's stable. In the other limit, if its carbon can also become graphite with no barrier, which may be too easy, the precursor alone first goes on depositing at 100 °C in rev-vdW-DF2. Only bare C atoms and chains become graphite, so any other fragments can jam the face, and delay that by over 100 K.", "rev-vdW-DF2": 323.0, "r²SCAN+rVV10": 323.0, "optB88-vdW": 323.0}, {"member": "W(CO)6", "note": "None up to 923 K in RPBE. Perhaps lower in r²SCAN+rVV10 and optB88-vdW. The precursor's carbon has no sink in the model's main runs, so any that stays shuts the face, and limits the growth by assumption. A lack of deposition by the precursor alone, or a window's upper end, is therefore no sign that it's stable. In the other limit, if its carbon can also become graphite with no barrier, which may be too easy, the precursor alone still stops up to 650 °C in rev-vdW-DF2. Other residues, or fragments that don't reach bare C, can still shut the face, so that is no sign of stability either.", "rev-vdW-DF2": 548.0, "r²SCAN+rVV10": 323.0, "optB88-vdW": 323.0}, {"member": "WH2Cp2", "note": "Perhaps lower in rev-vdW-DF2, r²SCAN+rVV10, optB88-vdW and RPBE. As the precursor lands, a ligand already lets go of much of its hold on the metal, so its binding includes that, and its first barriers aren't those of the whole molecule. Whether a search finds such a form is partly chance, and can make similar precursors' binding differ by over 2 eV. The precursor's carbon has no sink in the model's main runs, so any that stays shuts the face, and limits the growth by assumption. A lack of deposition by the precursor alone, or a window's upper end, is therefore no sign that it's stable. In the other limit, if its carbon can also become graphite with no barrier, which may be too easy, the precursor alone first goes on depositing at 150 °C in rev-vdW-DF2. Only bare C atoms and chains become graphite, so any other fragments can jam the face, and delay that by over 100 K.", "rev-vdW-DF2": 323.0, "r²SCAN+rVV10": 323.0, "optB88-vdW": 323.0, "RPBE": 323.0}], "agreement": {"margin": 25.0, "all methods but RPBE": {"on_each_member's_sign": {"agree": 5, "disagree": 0}, "on_each_pair's_order": {"agree": 0, "disagree": 0, "too_close_to_tell": 10}}, "all methods": {"on_each_member's_sign": {"agree": 5, "disagree": 0}, "on_each_pair's_order": {"agree": 0, "disagree": 0, "too_close_to_tell": 10}}, "r²SCAN+rVV10 against rev-vdW-DF2": {"on_each_member's_sign": {"agree": 5, "disagree": 0}, "on_each_pair's_order": {"agree": 0, "disagree": 0, "too_close_to_tell": 10}, "mean_difference": -45.0, "mean_absolute_difference_as_percent_of_the_mean_size": 12.2, "mean_absolute_difference_in_changes_between_members_as_percent_of_their_mean_size": 100.0}, "optB88-vdW against rev-vdW-DF2": {"on_each_member's_sign": {"agree": 5, "disagree": 0}, "on_each_pair's_order": {"agree": 0, "disagree": 0, "too_close_to_tell": 10}, "mean_difference": -45.0, "mean_absolute_difference_as_percent_of_the_mean_size": 12.2, "mean_absolute_difference_in_changes_between_members_as_percent_of_their_mean_size": 100.0}, "RPBE against rev-vdW-DF2": {"on_each_member's_sign": {"agree": 2, "disagree": 0}, "on_each_pair's_order": {"agree": 0, "disagree": 0, "too_close_to_tell": 1}, "mean_difference": 0.0, "mean_absolute_difference_as_percent_of_the_mean_size": 0.0, "mean_absolute_difference_in_changes_between_members_as_percent_of_their_mean_size": null}}}, {"quantity": "the lowest temperature at which the precursor by itself goes on depositing if its carbon can also become graphite with no barrier, in K", "methods_and_checks": ["Our own mean-field simulations of thermal ALD on one face of the film, every 25 °C from 50 to 650 °C, with rate constants from plane-wave DFT: rev-vdW-DF2's structures and vibrations, and each functional's single points. Doses are 10 Pa of the precursor for 2 s and 100 Pa of each co-reactant for 10 s. optB88-vdW is close kin to rev-vdW-DF2, and RPBE has no dispersion, which can give a molecule a false barrier to landing. The model has only the film's own surface and buries free carbon only where a quantity says so, so it can miss the decomposition that ends a real window. It assumes that by-products never return, so that an uphill cycle can run, that a dose of Si or B limits itself, and that just one layer of a compound film can react in a cycle, and mixes freely. It also assumes that H and a co-reactant's own species don't crowd the precursor's, though in DFT's layers they do. Many windows rest on that, so a note gives rev-vdW-DF2's value with shared crowding where it differs. Each cycle has its own list of steps, whose choice can change a carbon-bearing precursor's growth hundreds of times, and decide whether there is any. A full layer can jam, since a step's products need their whole size in it, which can give a false lack of growth. Growth can be very sensitive to those sizes: making one residue 7% smaller cut one cycle's a hundredfold, and giving fragments that differ only in H their own sizes, in place of one, moved some onsets by over 200 K, in several functionals alike. Growth counts as the film's where it's near its composition, the precursor doesn't go on depositing with its residues, and no one foreign solid stays favoured, with over one atom a nm² of its foreign elements on the face, through all the doses (in unlimited growth, the precursor's) of the last cycle, or of most of the last ones where they swing. One usually is after some dose, so a real film may be impure. Growth doesn't count as self-limited where a longer dose of the precursor, or of a co-reactant with Al or Zn, was found to raise the deposit steeply, to several layers. All four functionals put every checked deposition from a halide, a carbonyl or RuO4 too far uphill, by about half of its enthalpy's mean size, so a lack of growth, or etching, may be false even where they agree. This model missed our pass mark against published processes (70% of each outcome right, and temperatures within 50 K, better than guessing their median and 75% in order). So did an earlier version, whose cases guided its changes. It ran at its own doses, on flat faces, and is fitted to no case, but wasn't built blind to any. Growth counted, self-limited or not, at any temperature that the paper tried, unless one foreign solid stayed favoured. The figures are rev-vdW-DF2's. Its new cases are too few for a pass. Of 6 processes that grew the metal, it grew it in 3, but all of those are just old cases with one more dose. In 6 that grew an oxide or a nitride, it grew no metal, but nothing else either. For 7 precursors, its temperatures of decomposition were a mean 219 K from the published ones (42% of the absolute temperature; +162 K with its sign), or 120 K (23%; +40 K) if their carbon can become graphite, against 85 K for guessing their median. Many of the published ones are only upper bounds, and one is disputed. On the old cases, which are no test of the changes, it grew the metal in 19 of the 24 that did (RPBE in 4, and rev-vdW-DF2 in 2 if every adsorbate crowds every other), and wrongly in 3 of the 11 that didn't. It was off by 78 K (16%; +58 K) in 18 lowest reported temperatures of growth, against 47 K for guessing, and by 267 K (50%; +255 K) in 8 of decomposition, or 126 K (24%; +37 K) with graphite, against 86 K. Temperatures outside 50 to 650 °C count as those ends, and without graphite 9 of the 15 precursors didn't decompose below 650 °C. Most of the processes that grew the metal burn the ligands of Ru, Rh or Ir, and none confirms the model's growth from a chloride, or of a silicide or an aluminide. The model also missed our pass mark on published processes for Co, Cu, Ni, Pt, W and four nitrides, with no silicide or aluminide among them. They were listed beforehand, but the model was then changed after runs on closely related cycles, and a few weren't calculated. In rev-vdW-DF2 it grew the metal in 13 of 15 that did (7 if every adsorbate crowds every other, and 4 in RPBE), though two of those were only a Cu precursor's own decomposition. The count stayed at 13 until more of nitrogen's steps were added, which made it 14, but that came after these results had been seen, so the gain is no test. It grew the metal in just 2 of 12 more that had been set aside as poorer tests. It grew a conducting nitride in 2 of 10 that did, and only from 450 °C. Of 28 that gave an oxide, another nitride or nothing, it wrongly grew the conductor in 11 (4 with that crowding), and nothing in 14. With O₂ or O₃ as the only co-reactant, all 12 processes of Co, Cu, Ni and W really gave oxides, but it gave the metal in 7. It was off by a mean 122 K (23% of the absolute temperature; +89 K with its sign) in 11 lowest reported temperatures of growth, most of all on the nitrides, against 79 K for guessing their median. In 11 temperatures of decomposition, many only bounds and none on Cu or Ni, it was off by 264 K (51%; +264 K), or 135 K (26%; +84 K) with graphite, against 66 K. Those figures count as 650 °C the 2 that didn't grow below that, and the 7 that didn't decompose (1 with graphite)."], "members": [{"member": "W((CH3)3CN)2(N(CH3)2)2", "note": "No temperature can be given in RPBE. The precursor's carbon has no sink in the model's main runs, so any that stays shuts the face, and limits the growth by assumption. A lack of deposition by the precursor alone, or a window's upper end, is therefore no sign that it's stable. In the other limit, if its carbon can also become graphite with no barrier, which may be too easy, the precursor alone first goes on depositing at 450 °C in rev-vdW-DF2. Only bare C atoms and chains become graphite, so any other fragments can jam the face, and delay that by over 100 K.", "rev-vdW-DF2": 723.0, "r²SCAN+rVV10": 798.0, "optB88-vdW": 723.0}, {"member": "W(C6H6)2", "note": "No temperature can be given in RPBE. The precursor's carbon has no sink in the model's main runs, so any that stays shuts the face, and limits the growth by assumption. A lack of deposition by the precursor alone, or a window's upper end, is therefore no sign that it's stable. In the other limit, if its carbon can also become graphite with no barrier, which may be too easy, the precursor alone first goes on depositing at 200 °C in rev-vdW-DF2. Only bare C atoms and chains become graphite, so any other fragments can jam the face, and delay that by over 100 K.", "rev-vdW-DF2": 473.0, "r²SCAN+rVV10": 498.0, "optB88-vdW": 423.0}, {"member": "W(CH3)6", "note": "No temperature can be given in RPBE. With shared crowding, 423 K. The precursor's carbon has no sink in the model's main runs, so any that stays shuts the face, and limits the growth by assumption. A lack of deposition by the precursor alone, or a window's upper end, is therefore no sign that it's stable. In the other limit, if its carbon can also become graphite with no barrier, which may be too easy, the precursor alone first goes on depositing at 100 °C in rev-vdW-DF2. Only bare C atoms and chains become graphite, so any other fragments can jam the face, and delay that by over 100 K.", "rev-vdW-DF2": 373.0, "r²SCAN+rVV10": 398.0, "optB88-vdW": 373.0}, {"member": "W(CO)6", "note": "No temperature can be given in rev-vdW-DF2, r²SCAN+rVV10, optB88-vdW and RPBE. The precursor's carbon has no sink in the model's main runs, so any that stays shuts the face, and limits the growth by assumption. A lack of deposition by the precursor alone, or a window's upper end, is therefore no sign that it's stable. In the other limit, if its carbon can also become graphite with no barrier, which may be too easy, the precursor alone still stops up to 650 °C in rev-vdW-DF2. Other residues, or fragments that don't reach bare C, can still shut the face, so that is no sign of stability either."}, {"member": "WH2Cp2", "note": "With shared crowding, 448 K. As the precursor lands, a ligand already lets go of much of its hold on the metal, so its binding includes that, and its first barriers aren't those of the whole molecule. Whether a search finds such a form is partly chance, and can make similar precursors' binding differ by over 2 eV. The precursor's carbon has no sink in the model's main runs, so any that stays shuts the face, and limits the growth by assumption. A lack of deposition by the precursor alone, or a window's upper end, is therefore no sign that it's stable. In the other limit, if its carbon can also become graphite with no barrier, which may be too easy, the precursor alone first goes on depositing at 150 °C in rev-vdW-DF2. Only bare C atoms and chains become graphite, so any other fragments can jam the face, and delay that by over 100 K.", "rev-vdW-DF2": 423.0, "r²SCAN+rVV10": 448.0, "optB88-vdW": 423.0, "RPBE": 373.0}], "agreement": {"margin": 25.0, "all methods but RPBE": {"on_each_member's_sign": {"agree": 4, "disagree": 0}, "on_each_pair's_order": {"agree": 5, "disagree": 0, "too_close_to_tell": 1}}, "all methods": {"on_each_member's_sign": {"agree": 4, "disagree": 0}, "on_each_pair's_order": {"agree": 5, "disagree": 0, "too_close_to_tell": 1}}, "r²SCAN+rVV10 against rev-vdW-DF2": {"on_each_member's_sign": {"agree": 4, "disagree": 0}, "on_each_pair's_order": {"agree": 6, "disagree": 0}, "mean_difference": 37.5, "mean_absolute_difference_as_percent_of_the_mean_size": 7.5, "mean_absolute_difference_in_changes_between_members_as_percent_of_their_mean_size": 13.6}, "optB88-vdW against rev-vdW-DF2": {"on_each_member's_sign": {"agree": 4, "disagree": 0}, "on_each_pair's_order": {"agree": 5, "disagree": 0, "too_close_to_tell": 1}, "mean_difference": -12.5, "mean_absolute_difference_as_percent_of_the_mean_size": 2.5, "mean_absolute_difference_in_changes_between_members_as_percent_of_their_mean_size": 13.6}}}, {"quantity": "the width of the film's window of self-limited growth up to 400 °C, in K (25 for each temperature in it)", "methods_and_checks": ["Our own mean-field simulations of thermal ALD on one face of the film, every 25 °C from 50 to 650 °C, with rate constants from plane-wave DFT: rev-vdW-DF2's structures and vibrations, and each functional's single points. Doses are 10 Pa of the precursor for 2 s and 100 Pa of each co-reactant for 10 s. optB88-vdW is close kin to rev-vdW-DF2, and RPBE has no dispersion, which can give a molecule a false barrier to landing. The model has only the film's own surface and buries free carbon only where a quantity says so, so it can miss the decomposition that ends a real window. It assumes that by-products never return, so that an uphill cycle can run, that a dose of Si or B limits itself, and that just one layer of a compound film can react in a cycle, and mixes freely. It also assumes that H and a co-reactant's own species don't crowd the precursor's, though in DFT's layers they do. Many windows rest on that, so a note gives rev-vdW-DF2's value with shared crowding where it differs. Each cycle has its own list of steps, whose choice can change a carbon-bearing precursor's growth hundreds of times, and decide whether there is any. A full layer can jam, since a step's products need their whole size in it, which can give a false lack of growth. Growth can be very sensitive to those sizes: making one residue 7% smaller cut one cycle's a hundredfold, and giving fragments that differ only in H their own sizes, in place of one, moved some onsets by over 200 K, in several functionals alike. Growth counts as the film's where it's near its composition, the precursor doesn't go on depositing with its residues, and no one foreign solid stays favoured, with over one atom a nm² of its foreign elements on the face, through all the doses (in unlimited growth, the precursor's) of the last cycle, or of most of the last ones where they swing. One usually is after some dose, so a real film may be impure. Growth doesn't count as self-limited where a longer dose of the precursor, or of a co-reactant with Al or Zn, was found to raise the deposit steeply, to several layers. All four functionals put every checked deposition from a halide, a carbonyl or RuO4 too far uphill, by about half of its enthalpy's mean size, so a lack of growth, or etching, may be false even where they agree. This model missed our pass mark against published processes (70% of each outcome right, and temperatures within 50 K, better than guessing their median and 75% in order). So did an earlier version, whose cases guided its changes. It ran at its own doses, on flat faces, and is fitted to no case, but wasn't built blind to any. Growth counted, self-limited or not, at any temperature that the paper tried, unless one foreign solid stayed favoured. The figures are rev-vdW-DF2's. Its new cases are too few for a pass. Of 6 processes that grew the metal, it grew it in 3, but all of those are just old cases with one more dose. In 6 that grew an oxide or a nitride, it grew no metal, but nothing else either. For 7 precursors, its temperatures of decomposition were a mean 219 K from the published ones (42% of the absolute temperature; +162 K with its sign), or 120 K (23%; +40 K) if their carbon can become graphite, against 85 K for guessing their median. Many of the published ones are only upper bounds, and one is disputed. On the old cases, which are no test of the changes, it grew the metal in 19 of the 24 that did (RPBE in 4, and rev-vdW-DF2 in 2 if every adsorbate crowds every other), and wrongly in 3 of the 11 that didn't. It was off by 78 K (16%; +58 K) in 18 lowest reported temperatures of growth, against 47 K for guessing, and by 267 K (50%; +255 K) in 8 of decomposition, or 126 K (24%; +37 K) with graphite, against 86 K. Temperatures outside 50 to 650 °C count as those ends, and without graphite 9 of the 15 precursors didn't decompose below 650 °C. Most of the processes that grew the metal burn the ligands of Ru, Rh or Ir, and none confirms the model's growth from a chloride, or of a silicide or an aluminide. The model also missed our pass mark on published processes for Co, Cu, Ni, Pt, W and four nitrides, with no silicide or aluminide among them. They were listed beforehand, but the model was then changed after runs on closely related cycles, and a few weren't calculated. In rev-vdW-DF2 it grew the metal in 13 of 15 that did (7 if every adsorbate crowds every other, and 4 in RPBE), though two of those were only a Cu precursor's own decomposition. The count stayed at 13 until more of nitrogen's steps were added, which made it 14, but that came after these results had been seen, so the gain is no test. It grew the metal in just 2 of 12 more that had been set aside as poorer tests. It grew a conducting nitride in 2 of 10 that did, and only from 450 °C. Of 28 that gave an oxide, another nitride or nothing, it wrongly grew the conductor in 11 (4 with that crowding), and nothing in 14. With O₂ or O₃ as the only co-reactant, all 12 processes of Co, Cu, Ni and W really gave oxides, but it gave the metal in 7. It was off by a mean 122 K (23% of the absolute temperature; +89 K with its sign) in 11 lowest reported temperatures of growth, most of all on the nitrides, against 79 K for guessing their median. In 11 temperatures of decomposition, many only bounds and none on Cu or Ni, it was off by 264 K (51%; +264 K), or 135 K (26%; +84 K) with graphite, against 66 K. Those figures count as 650 °C the 2 that didn't grow below that, and the 7 that didn't decompose (1 with graphite)."], "members": [{"member": "W((CH3)3CN)2(N(CH3)2)2", "note": "The precursor's carbon has no sink in the model's main runs, so any that stays shuts the face, and limits the growth by assumption. A lack of deposition by the precursor alone, or a window's upper end, is therefore no sign that it's stable. In the other limit, if its carbon can also become graphite with no barrier, which may be too easy, the precursor alone first goes on depositing at 450 °C in rev-vdW-DF2. Only bare C atoms and chains become graphite, so any other fragments can jam the face, and delay that by over 100 K.", "rev-vdW-DF2": 0.0, "r²SCAN+rVV10": 0.0, "optB88-vdW": 0.0, "RPBE": 0.0}, {"member": "W(C6H6)2", "note": "The precursor's carbon has no sink in the model's main runs, so any that stays shuts the face, and limits the growth by assumption. A lack of deposition by the precursor alone, or a window's upper end, is therefore no sign that it's stable. In the other limit, if its carbon can also become graphite with no barrier, which may be too easy, the precursor alone first goes on depositing at 200 °C in rev-vdW-DF2. Only bare C atoms and chains become graphite, so any other fragments can jam the face, and delay that by over 100 K. ", "rev-vdW-DF2": 0.0, "r²SCAN+rVV10": 0.0, "optB88-vdW": 0.0, "RPBE": 0.0}, {"member": "W(CH3)6", "note": "The precursor's carbon has no sink in the model's main runs, so any that stays shuts the face, and limits the growth by assumption. A lack of deposition by the precursor alone, or a window's upper end, is therefore no sign that it's stable. In the other limit, if its carbon can also become graphite with no barrier, which may be too easy, the precursor alone first goes on depositing at 100 °C in rev-vdW-DF2. Only bare C atoms and chains become graphite, so any other fragments can jam the face, and delay that by over 100 K.", "rev-vdW-DF2": 0.0, "r²SCAN+rVV10": 0.0, "optB88-vdW": 0.0, "RPBE": 0.0}, {"member": "W(CO)6", "note": "The precursor's carbon has no sink in the model's main runs, so any that stays shuts the face, and limits the growth by assumption. A lack of deposition by the precursor alone, or a window's upper end, is therefore no sign that it's stable. In the other limit, if its carbon can also become graphite with no barrier, which may be too easy, the precursor alone still stops up to 650 °C in rev-vdW-DF2. Other residues, or fragments that don't reach bare C, can still shut the face, so that is no sign of stability either.", "rev-vdW-DF2": 0.0, "r²SCAN+rVV10": 0.0, "optB88-vdW": 0.0, "RPBE": 0.0}, {"member": "WBr5", "note": "Its outcome depends on steps whose tops weren't found. WBr4 (which is assumed to be as volatile as WCl4) leaves as fast as its vapour pressure in the model allows at 150 °C in rev-vdW-DF2; 200 °C in optB88-vdW. That rate is an upper bound, and the pressure can be several powers of ten off, so any etching, onset or end of growth there is unsure. Up to 400 °C the film is etched as WBr4 (which is assumed to be as volatile as WCl4) in only some functionals (375 to 400 °C in RPBE), so that may be their error.", "rev-vdW-DF2": 0.0, "r²SCAN+rVV10": 0.0, "optB88-vdW": 0.0, "RPBE": 0.0}, {"member": "WCl5", "note": "With shared crowding, 25 K. Its outcome depends on steps whose tops weren't found. WCl4 leaves as fast as its vapour pressure in the model allows at 125 °C in rev-vdW-DF2; 75 °C in r²SCAN+rVV10; 150 °C in optB88-vdW. That rate is an upper bound, and the pressure can be several powers of ten off, so any etching, onset or end of growth there is unsure. Up to 400 °C the film is etched as WCl4 in only some functionals (375 to 400 °C in RPBE), so that may be their error.", "rev-vdW-DF2": 0.0, "r²SCAN+rVV10": 0.0, "optB88-vdW": 0.0, "RPBE": 0.0}, {"member": "WCl6", "note": "With shared crowding, 25 K. WCl5 leaves as fast as its vapour pressure in the model allows at 50 °C in optB88-vdW. That rate is an upper bound, and the pressure can be several powers of ten off, so any etching, onset or end of growth there is unsure. Up to 400 °C the film is etched as WCl5 in only some functionals (400 °C in RPBE), so that may be their error. Up to 400 °C the film is etched as WCl4 in only some functionals (375 °C in RPBE), so that may be their error.", "rev-vdW-DF2": 0.0, "r²SCAN+rVV10": 0.0, "optB88-vdW": 0.0, "RPBE": 75.0}, {"member": "WF6", "rev-vdW-DF2": 0.0, "r²SCAN+rVV10": 0.0, "optB88-vdW": 0.0, "RPBE": 0.0}, {"member": "WH2Cp2", "note": "As the precursor lands, a ligand already lets go of much of its hold on the metal, so its binding includes that, and its first barriers aren't those of the whole molecule. Whether a search finds such a form is partly chance, and can make similar precursors' binding differ by over 2 eV. The precursor's carbon has no sink in the model's main runs, so any that stays shuts the face, and limits the growth by assumption. A lack of deposition by the precursor alone, or a window's upper end, is therefore no sign that it's stable. In the other limit, if its carbon can also become graphite with no barrier, which may be too easy, the precursor alone first goes on depositing at 150 °C in rev-vdW-DF2. Only bare C atoms and chains become graphite, so any other fragments can jam the face, and delay that by over 100 K.", "rev-vdW-DF2": 0.0, "r²SCAN+rVV10": 0.0, "optB88-vdW": 0.0, "RPBE": 0.0}, {"member": "WO2Cl2", "note": "In rev-vdW-DF2 WO2Cl2's dose is over 10,000 times its vapour pressure at 50 °C, so it would probably just condense there. The model doesn't let it, so any growth there may be false. At 650 °C in RPBE the cycles don't settle, but swing, and their mean is given. Such swings need the model's uniform layer, and may not be real. Near or below the simulated amounts of O*, DFT's layers rebuild the face or react, so their saturation is unsure, and a real face may go on reacting.", "rev-vdW-DF2": 0.0, "r²SCAN+rVV10": 0.0, "optB88-vdW": 0.0, "RPBE": 0.0}, {"member": "WOCl4", "note": "With shared crowding, 50 K. WCl4 leaves as fast as its vapour pressure in the model allows at 75 °C in r²SCAN+rVV10. That rate is an upper bound, and the pressure can be several powers of ten off, so any etching, onset or end of growth there is unsure. Up to 400 °C the film is etched as WOCl3 in only some functionals (400 °C in RPBE), so that may be their error. Up to 400 °C the film is etched as WCl4 in only some functionals (375 °C in RPBE), so that may be their error.", "rev-vdW-DF2": 0.0, "r²SCAN+rVV10": 0.0, "optB88-vdW": 0.0, "RPBE": 25.0}, {"member": "WOF4", "note": "WO2F2 leaves as fast as its vapour pressure in the model allows at 200 to 250 °C in r²SCAN+rVV10; 175 to 200 °C in optB88-vdW. That rate is an upper bound, and the pressure can be several powers of ten off, so any etching, onset or end of growth there is unsure. Near or below the simulated amounts of O*, DFT's layers rebuild the face or react, so their saturation is unsure, and a real face may go on reacting.", "rev-vdW-DF2": 0.0, "r²SCAN+rVV10": 0.0, "optB88-vdW": 0.0, "RPBE": 0.0}], "agreement": {"margin": 25.0, "all methods but RPBE": {"on_each_member's_sign": {"agree": 0, "disagree": 0, "too_close_to_tell": 12}, "on_each_pair's_order": {"agree": 0, "disagree": 0, "too_close_to_tell": 66}}, "all methods": {"on_each_member's_sign": {"agree": 0, "disagree": 0, "too_close_to_tell": 12}, "on_each_pair's_order": {"agree": 0, "disagree": 0, "too_close_to_tell": 66}}, "r²SCAN+rVV10 against rev-vdW-DF2": {"on_each_member's_sign": {"agree": 0, "disagree": 0, "too_close_to_tell": 12}, "on_each_pair's_order": {"agree": 0, "disagree": 0, "too_close_to_tell": 66}, "mean_difference": 0.0, "mean_absolute_difference_as_percent_of_the_mean_size": null, "mean_absolute_difference_in_changes_between_members_as_percent_of_their_mean_size": null}, "optB88-vdW against rev-vdW-DF2": {"on_each_member's_sign": {"agree": 0, "disagree": 0, "too_close_to_tell": 12}, "on_each_pair's_order": {"agree": 0, "disagree": 0, "too_close_to_tell": 66}, "mean_difference": 0.0, "mean_absolute_difference_as_percent_of_the_mean_size": null, "mean_absolute_difference_in_changes_between_members_as_percent_of_their_mean_size": null}, "RPBE against rev-vdW-DF2": {"on_each_member's_sign": {"agree": 0, "disagree": 0, "too_close_to_tell": 12}, "on_each_pair's_order": {"agree": 0, "disagree": 0, "too_close_to_tell": 66}, "mean_difference": 8.33, "mean_absolute_difference_as_percent_of_the_mean_size": null, "mean_absolute_difference_in_changes_between_members_as_percent_of_their_mean_size": null}}}]}